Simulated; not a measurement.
{"reaction": "Si(CH3)3(NHSi(CH3)3) + Si(O)(OSiH3)3 → Si(CH2)(CH3)2(NHSi(CH3)3) + Si(OH)(OSiH3)3", "site": "Si(O)(OSiH3)3 stands for a non-bridging oxygen, which is an Si–O radical. The surface is silica.", "what": "Abstraction. It breaks C–H, and makes O–H.", "about": "In area-selective deposition, unwanted growth often starts at a few sites or flaws of the surface that should stay bare. This is one first reaction at such a site, of a precursor, a fragment of one, an inhibitor, a co-reactant or a by-product. The second reactant is a small molecule that stands for one site of a surface, and its other groups only cap the bonds that would go on into the solid. It's free in the gas, so it lacks the solid's stiffness, crowding and neighbouring sites, and a cap that bends round and binds can set a value or a trend. Each molecule is taken as a monomer, though some dimerise, as many of Al's do. The entropies and rates are those of two free molecules, so they don't give a chance of sticking to a surface. The reaction was listed by rule, so the same pair may react faster in another way, and its molecules may never have been made. A complex may be held by a cap, and needn't be the lowest. Formulas show which atoms were joined at the start, and no multiple bonds.", "method": {"program": "PySCF 2.15.1, in Gaussian basis sets with density fitting. Elements beyond Kr have scalar-relativistic core potentials, and lighter ones no relativity.", "search": "The learned potential OrbMol-v2 searched each molecule's shapes, conformers and spins. It sought the path from random guesses with the bonds half made, and by drawing the free molecules together, and followed each saddle down on both sides. Isomers of one complex are taken to interconvert freely.", "structures": "The lowest few forms of each molecule and the lowest path's saddles were relaxed in ωB97X-D3(BJ), in def2-TZVP with def2-SVP on C and H. So were that path's intermediates, and the reactants' complex and the deepest one where the potential binds them by over 34 kJ/mol, in one whole spin. That functional also gave the harmonic vibrations (by finite differences), the dipoles, the Mayer bond orders and the Hirshfeld charges, whose free atoms are spherical, spin-restricted Hartree–Fock ones.", "energies": "Single points on those structures in def2-TZVPD, with no counterpoise correction. ωB97M-V is the main method, and each molecule has the spin that is lowest in it. Open shells are unrestricted, and so is a singlet saddle, pair's complex or molecule with a partly filled d shell, where ωB97X-D3(BJ) finds that lower. Those states were tested for stability only in that functional, from which the others start. The d⁰ molecules of Cr, Ru and Os were tested too, unless a doubt says otherwise, but are taken as open shells only where all four functionals prefer that by 8 kJ/mol or more, since exact exchange favours it. Other singlet molecules are restricted and untested. r²SCAN has no exact exchange, and usually puts barriers too low. Spin–orbit coupling is left out, but for the levels of free O, OH and halogen atoms, which are from separate first-order PBE0 runs in our DFT code.", "thermal_terms": "Ideal gases at 1 bar, of rigid rotors with unscaled harmonic vibrations, each in one conformer. The entropy of modes under about 100 cm⁻¹ is damped by Grimme's formula. All the methods share these terms.", "rates": "Transition-state theory from the free reactants over each saddle, with Eckart's tunnelling. That is in series with their meeting, as hard spheres 5 Å across, and with the products' parting, by detailed balance with such a meeting (or for a single product, with its falling apart at kT/h). They're forward rates, in the limit of high pressure, with any complex in a steady state. An error of 10 kJ/mol changes one eightfold at 300 °C. The shared entropies' error can be tenfold too, and isn't in the spread."}, "known_errors": ["Against measurements on small molecules, ωB97M-V missed three of our five marks. Its reaction enthalpies are off by 7 kJ/mol on average (8%) in 27 cases with no transition metal, which passed, and by 20 (24%) in 14 with one, which missed. Its 16 rates of abstraction are off threefold on average, which passed. Its 12 other rates are off twentyfold, and their changes between like cases by 106%, which missed. The worst are its only two of transition metals: Ti(NMe2)4 with NH3 is ten million times too slow, for no known reason, and Fe(CO)4 with H2, which changes spin, 20,000 times too fast. Its 20 activation energies are off by 7 kJ/mol (42%), which missed. In that order CCSD(T), which lacks that Ti case, is off by 6%, 16%, elevenfold, eightfold and 21%. Four more cases have no calculated rate. Nearly all the rates are of silanes and germanes, and none is of Mo, W, Ru, Rh or Ir, nor of an exchange between centres, a silylation, an addition to an oxo or a transfer of O.", "In 47 random cases with a rate, most of them small, a separate search from other random starts gave one over ten times higher in 1 (2%), by 300,000 times, and over ten times lower in 2.", "DFT refines only the potential's lowest saddle for a stage, unless that fails. ", "No site's model was checked against a measurement on a surface. So a small difference between two sites may be chance."], "molecules": {"Si(CH3)3(NHSi(CH3)3)": {"spin": "singlet", "reacting_bonds": ["C–H 1.10 Å, order 0.93"], "charges_e": ["C -0.24"], "dipole_D": 0.46, "symmetry_number": 2}, "Si(O)(OSiH3)3": {"spin": "doublet", "dipole_D": 1.33, "symmetry_number": 1}, "Si(CH2)(CH3)2(NHSi(CH3)3)": {"spin": "doublet", "dipole_D": 0.42, "symmetry_number": 1}, "Si(OH)(OSiH3)3": {"spin": "singlet", "reacting_bonds": ["O–H 0.96 Å, order 0.93"], "charges_e": ["O -0.31"], "dipole_D": 0.85, "symmetry_number": 1}}, "reaction_enthalpy_at_298_K_kJ_mol": {"ωB97M-V": -84.3, "PW6B95-D3(BJ)": -79.4, "PBE0-D3(BJ)": -84.0, "r²SCAN-D4": -86.4, "range": "7.0 kJ/mol, 8% of their mean size", "signs": "agree"}, "of_which_zero_point_kJ_mol": -4.4, "reaction_entropy_at_298_K_J_mol_K": 3.3, "ωB97M-V_reaction_free_energy_at_1_bar_kJ_mol": {"100 °C": -85.8, "200 °C": -86.8, "300 °C": -88.0, "400 °C": -89.4}, "paths": [{"whole_spin": "doublet", "tries": 224, "path": "The lowest found. A lower one may exist.", "stages": [{"saddle_between": "the reactants' complex and the products' complex, by descents on the potential, whose saddle is like this one", "imaginary_mode_cm-1": "312i", "enthalpy_over_the_free_reactants_at_298_K_kJ_mol": {"ωB97M-V": -26.3, "PW6B95-D3(BJ)": -36.2, "PBE0-D3(BJ)": -39.5, "r²SCAN-D4": -44.8, "range": "18.5 kJ/mol, 50% of their mean size", "signs": "agree"}, "of_which_zero_point_kJ_mol": -1.3, "entropy_at_298_K_J_mol_K": -227.5, "parting": ["C–H 1.16 Å, order 0.76"], "forming": ["O–H 1.50 Å, order 0.18"], "charge_on_the_first_reactants_atoms_e": 0.12, "spin_on_them": 0.27, "structure_Å": "C 0.00 0.00 0.00; H -0.27 -1.07 0.06; H -0.93 0.57 -0.13; H 0.45 0.30 0.96; Si 1.18 0.29 -1.42; C 1.64 2.11 -1.49; H 2.37 2.30 -2.29; H 2.09 2.42 -0.53; H 0.76 2.74 -1.66; C 2.71 -0.74 -1.10; H 3.52 -0.60 -1.84; H 3.12 -0.66 -0.09; H 2.35 -1.84 -1.19; N 0.53 -0.19 -2.94; H 0.59 -1.18 -3.13; Si -0.62 0.65 -3.95; C -1.33 -0.61 -5.14; H -0.53 -1.07 -5.75; H -2.05 -0.14 -5.82; H -1.85 -1.42 -4.60; C -2.00 1.38 -2.91; H -2.53 0.60 -2.35; H -1.61 2.11 -2.18; H -2.73 1.90 -3.55; C 0.19 2.04 -4.89; H -0.54 2.55 -5.54; H 1.01 1.67 -5.53; H 0.62 2.79 -4.21; O 2.05 -3.24 -1.63; Si 2.90 -3.40 -3.04; O 4.49 -3.19 -2.81; Si 5.56 -3.53 -1.61; H 5.52 -2.45 -0.59; H 6.92 -3.59 -2.21; H 5.23 -4.83 -0.98; O 2.58 -4.91 -3.53; Si 1.44 -5.57 -4.52; H 1.32 -7.01 -4.17; H 0.13 -4.89 -4.31; H 1.85 -5.43 -5.94; O 2.40 -2.34 -4.16; Si 3.02 -1.10 -5.05; H 3.53 -0.01 -4.19; H 1.95 -0.60 -5.94; H 4.14 -1.62 -5.89"}], "lowest_complexes_found": [{"what": "the products' complex", "enthalpy_over_the_free_reactants_at_298_K_kJ_mol": {"ωB97M-V": -127.6, "PW6B95-D3(BJ)": -125.6, "PBE0-D3(BJ)": -131.7, "r²SCAN-D4": -131.2, "range": "6.1 kJ/mol, 5% of their mean size", "signs": "agree"}, "entropy_at_298_K_J_mol_K": -226.7, "parting": ["C–H 3.26 Å, order 0.00"], "forming": ["O–H 0.98 Å, order 0.87"], "charge_on_the_first_reactants_atoms_e": 0.28, "spin_on_them": 0.97}, {"what": "the reactants' complex", "enthalpy_over_the_free_reactants_at_298_K_kJ_mol": {"ωB97M-V": -61.9, "PW6B95-D3(BJ)": -72.6, "PBE0-D3(BJ)": -71.1, "r²SCAN-D4": -80.4, "range": "18.5 kJ/mol, 26% of their mean size", "signs": "agree"}, "entropy_at_298_K_J_mol_K": -225.8, "parting": ["C–H 1.10 Å, order 0.92"], "forming": ["O–H 2.55 Å, order 0.00"], "other_bonds_between_the_two": ["N–O 2.16 Å, order 0.34"], "charge_on_the_first_reactants_atoms_e": 0.34, "spin_on_them": 0.54}]}], "rates": {"°C": [100, 200, 300, 400], "log10_rate_constant_cm3_per_molecule_and_s": {"ωB97M-V": [-14.7, -15.4, -15.8, -16.1], "PW6B95-D3(BJ)": [-13.3, -14.3, -14.9, -15.3], "PBE0-D3(BJ)": [-12.9, -13.9, -14.6, -15.0], "r²SCAN-D4": [-12.1, -13.3, -14.1, -14.6], "range": [2.6, 2.1, 1.7, 1.5]}, "ωB97M-V_log10_chance_per_collision": [-5.1, -5.8, -6.3, -6.6], "ωB97M-V_limited_at_300_°C_by": "a saddle", "ωB97M-V_tunnelling_factor_at_the_highest_saddle": [1.0, 1.0, 1.0, 1.0]}, "doubts": ["Some of these results are doubtful; see the notes after them."], "notes_on_the_results": {"doubts": ["Its highest saddle lies below the free reactants in electronic energy, where transition-state theory overstates the rate. No barrier was sought on the way into the complex before it."]}, "run_times": ["search over shapes, conformers and spins, with the learned potential OrbMol-v2, 2 runs (27 to 28 atoms): 100 to 142 s each on 16 vCPUs (AMD EPYC).", "ωB97X-D3(BJ) relaxations and vibrations, and single points in four functionals, in PySCF, 2 runs (27 to 28 atoms): 2,268 to 4,071 s each on 8 vCPUs (AMD EPYC).", "search over shapes, conformers and spins, with the learned potential OrbMol-v2, 2 runs (17 to 18 atoms): 46 to 70 s each on 4 vCPUs (AMD EPYC, Intel Xeon).", "ωB97X-D3(BJ) relaxations and vibrations, and single points in four functionals, in PySCF, 2 runs (17 to 18 atoms): 841 to 2,027 s each on 16 vCPUs (AMD EPYC, Intel Xeon).", "search for a reaction's path, with the learned potential OrbMol-v2 (45 atoms): 1,382 s on 16 vCPUs (Intel Xeon).", "ωB97X-D3(BJ) saddle search and vibrations, and single points in four functionals, in PySCF (45 atoms): 26,174 s on 32 vCPUs (AMD EPYC).", "ωB97X-D3(BJ) relaxation of a complex, its vibrations, and single points in four functionals, in PySCF, 2 runs (45 atoms): 21,487 to 22,923 s each on 32 vCPUs (Intel Xeon).", "search for a reaction's path, with the learned potential OrbMol-v2 (45 atoms): 964 s on 32 vCPUs (Intel Xeon)."]}